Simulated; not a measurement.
{"series": "Adsorption of ammonia and the primary amines, RNH2, on bare monoclinic ZrO₂(-111)", "what_changes": "the group R", "about": "These values are gathered from the members' own records, and the series may have further members that aren't given here. A pair of members is compared in the methods that have both. The methods disagree on it if two put it in opposite orders, each by more than any stated margin, and it's otherwise too close to tell if one is within that margin. Signs are counted likewise. A percentage is null where the mean size is within the margin. Agreement between methods doesn't show that they're right.", "quantities": [{"quantity": "adsorption energy, in eV", "methods_and_checks": ["Plane-wave PAW DFT, with one adsorbate in a periodic slab's cell. A learned potential proposed the poses, r²SCAN+rVV10 relaxed the best, and the other functionals took its lowest structure, which they relaxed again on metals and left as it was elsewhere, so another form may be lower in them. Each value is for the lowest structure found in which the adsorbate stays whole, counted from the clean slab and the free adsorbate, and is negative for binding. A member that reacted in every start, or in effect in its lowest structure, is missing. Reactions weren't searched for and no barrier was calculated, so a member with no remark on a lower product may be only metastable too. Members can also differ in their cell, as each one's coverage shows, and unlike surfaces in their slab's thickness and in how fully they're ended."], "members": [{"member": "NH3", "note": "0.8 per nm²; N bonded to the surface's Zr at 2.38 Å, hydrogen-bonded", "r²SCAN+rVV10": -1.32, "rev-vdW-DF2": -1.21, "RPBE-D3": -1.13, "HSE06-D3": -1.3, "ωB97M-V": -1.34}, {"member": "MeNH2", "note": "0.8 per nm²; N bonded to the surface's Zr at 2.38 Å, hydrogen-bonded", "r²SCAN+rVV10": -1.49, "rev-vdW-DF2": -1.36, "RPBE-D3": -1.32, "HSE06-D3": -1.51, "ωB97M-V": -1.53}, {"member": "EtNH2", "note": "0.8 per nm²; N bonded to the surface's Zr at 2.38 Å, hydrogen-bonded", "r²SCAN+rVV10": -1.57, "rev-vdW-DF2": -1.42, "RPBE-D3": -1.41, "HSE06-D3": -1.62, "ωB97M-V": -1.61}, {"member": "tBuNH2", "note": "0.8 per nm²; N bonded to the surface's Zr at 2.40 Å, hydrogen-bonded", "r²SCAN+rVV10": -1.64, "rev-vdW-DF2": -1.45, "RPBE-D3": -1.46, "HSE06-D3": -1.74, "ωB97M-V": -1.72}, {"member": "aniline", "note": "0.8 per nm²; N bonded to the surface's Zr at 2.48 Å, hydrogen-bonded", "r²SCAN+rVV10": -1.69, "rev-vdW-DF2": -1.46, "RPBE-D3": -1.48, "HSE06-D3": -1.84, "ωB97M-V": -1.86}], "agreement": {"margin": 0.05, "all methods": {"on_each_member's_sign": {"agree": 5, "disagree": 0}, "on_each_pair's_order": {"agree": 7, "disagree": 0, "too_close_to_tell": 3}}, "rev-vdW-DF2 against r²SCAN+rVV10": {"on_each_member's_sign": {"agree": 5, "disagree": 0}, "on_each_pair's_order": {"agree": 7, "disagree": 0, "too_close_to_tell": 3}, "mean_difference": 0.162, "mean_absolute_difference_as_percent_of_the_mean_size": 10.5, "mean_absolute_difference_in_changes_between_members_as_percent_of_their_mean_size": 33.7}, "RPBE-D3 against r²SCAN+rVV10": {"on_each_member's_sign": {"agree": 5, "disagree": 0}, "on_each_pair's_order": {"agree": 8, "disagree": 0, "too_close_to_tell": 2}, "mean_difference": 0.182, "mean_absolute_difference_as_percent_of_the_mean_size": 11.8, "mean_absolute_difference_in_changes_between_members_as_percent_of_their_mean_size": 13.5}, "HSE06-D3 against r²SCAN+rVV10": {"on_each_member's_sign": {"agree": 5, "disagree": 0}, "on_each_pair's_order": {"agree": 9, "disagree": 0, "too_close_to_tell": 1}, "mean_difference": -0.06, "mean_absolute_difference_as_percent_of_the_mean_size": 4.4, "mean_absolute_difference_in_changes_between_members_as_percent_of_their_mean_size": 47.2}, "ωB97M-V against r²SCAN+rVV10": {"on_each_member's_sign": {"agree": 5, "disagree": 0}, "on_each_pair's_order": {"agree": 9, "disagree": 0, "too_close_to_tell": 1}, "mean_difference": -0.07, "mean_absolute_difference_as_percent_of_the_mean_size": 4.5, "mean_absolute_difference_in_changes_between_members_as_percent_of_their_mean_size": 38.2}}}]}